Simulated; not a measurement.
{"series": "Diffusion of the Al interstitial along grain boundaries of RuAl (CsCl type)", "what_changes": "the boundary", "about": "These values are gathered from the members' own records, and the series may have further members that aren't given here. A pair of members is compared in the methods that have both. The methods disagree on it if two put it in opposite orders, each by more than any stated margin, and it's otherwise too close to tell if one is within that margin. Signs are counted likewise. A percentage is null where the mean size is within the margin. Agreement between methods doesn't show that they're right.", "quantities": [{"quantity": "migration barrier in the easiest direction, in eV", "methods_and_checks": ["r²SCAN forms and saddles in the DFT code, from a learned potential's search, with the other methods as single points on those structures, scaled to their own lattices. They're at 0 K, with one defect in a small periodic cell. Each migration barrier counts from the lowest state in its own cell, so a boundary that binds the mover can have a higher one than the crystal and still carry more. A migration barrier leaves out the cost of forming the defect. Antisites weren't sought beside a guest, while one of the host's own defects stands for any small group that was found with that atom less or more. Too few measurements could be compared to pass or fail our migration barriers in conducting compounds. The mean error of r²SCAN was 1.56 eV for 3 loosely measured activation energies of guests in films of TiN (205% of their size, with all of ours too high). Such measurements disagree widely, and a film may have open gaps between its grains."], "members": [{"member": "Σ3 (112)[1-10] symmetric tilt boundary", "note": "At the boundary its lowest form is Al on Ru and what that has displaced, which in r²SCAN is 0.05 eV under the lowest listed one with no antisite. In the perfect crystal its lowest form is Al on Ru and what that has displaced, which in r²SCAN is 0.44 eV under the lowest listed one with no antisite. For the Al interstitial, at the boundary: its lowest form has an atom on another element's site, and might come apart.", "r²SCAN": 0.46, "PBEsol": 0.43, "RPBE": 0.41}, {"member": "Σ5 (210)[001] symmetric tilt boundary", "note": "In the perfect crystal its lowest form is Al on Ru and what that has displaced, which in r²SCAN is 0.44 eV under the lowest listed one with no antisite.", "r²SCAN": 1.16, "PBEsol": 1.33, "RPBE": 1.21}, {"member": "Σ5 (310)[001] symmetric tilt boundary", "note": "In the perfect crystal its lowest form is Al on Ru and what that has displaced, which in r²SCAN is 0.44 eV under the lowest listed one with no antisite. For the Al interstitial, at the boundary: in its lowest form the two sides have sheared by 0.4 Å, which one defect couldn't do to a wide boundary, so its energy depends on the cell's coverage.", "r²SCAN": 1.71, "PBEsol": 2.02, "RPBE": 1.76}, {"member": "Σ7 (321)[-111] symmetric tilt boundary", "note": "In the perfect crystal its lowest form is Al on Ru and what that has displaced, which in r²SCAN is 0.44 eV under the lowest listed one with no antisite.", "r²SCAN": 1.04, "PBEsol": 1.01, "RPBE": 0.95}, {"member": "Σ3 (111)[1-10] symmetric tilt boundary", "note": "At the boundary its lowest form is Al on Ru, Al on Ru and what that has displaced, which in r²SCAN is 0.46 eV under the lowest listed one with no antisite. In the perfect crystal its lowest form is Al on Ru and what that has displaced, which in r²SCAN is 0.44 eV under the lowest listed one with no antisite. For the Al interstitial, at the boundary: its lowest form has an atom on another element's site, and might come apart.", "r²SCAN": 1.91, "PBEsol": 1.8, "RPBE": 1.66}, {"member": "Σ9 (221)[1-10] symmetric tilt boundary", "note": "In the perfect crystal its lowest form is Al on Ru and what that has displaced, which in r²SCAN is 0.44 eV under the lowest listed one with no antisite. For the Al interstitial, at the boundary: its route along [1-10] passes a form with an atom on another element's site, and such routes weren't sought systematically. For the Al interstitial, at the boundary: its highest hop along [1-10] moves 5 atoms at once, by 9.5 Å in all, in a cell only 8.9 Å wide, so its barrier may depend on that width.", "r²SCAN": 2.71, "PBEsol": 2.63, "RPBE": 2.44}], "agreement": {"margin": 0.05, "all methods": {"on_each_member's_sign": {"agree": 6, "disagree": 0}, "on_each_pair's_order": {"agree": 14, "disagree": 1}}, "PBEsol against r²SCAN": {"on_each_member's_sign": {"agree": 6, "disagree": 0}, "on_each_pair's_order": {"agree": 14, "disagree": 1}, "mean_difference": 0.0383, "mean_absolute_difference_as_percent_of_the_mean_size": 8.1, "mean_absolute_difference_in_changes_between_members_as_percent_of_their_mean_size": 19.8}, "RPBE against r²SCAN": {"on_each_member's_sign": {"agree": 6, "disagree": 0}, "on_each_pair's_order": {"agree": 14, "disagree": 1}, "mean_difference": -0.0933, "mean_absolute_difference_as_percent_of_the_mean_size": 8.5, "mean_absolute_difference_in_changes_between_members_as_percent_of_their_mean_size": 17.6}}}, {"quantity": "segregation energy of the lowest state, in eV (negative where it's bound)", "methods_and_checks": ["r²SCAN forms and saddles in the DFT code, from a learned potential's search, with the other methods as single points on those structures, scaled to their own lattices. They're at 0 K, with one defect in a small periodic cell. Each migration barrier counts from the lowest state in its own cell, so a boundary that binds the mover can have a higher one than the crystal and still carry more. A migration barrier leaves out the cost of forming the defect. Antisites weren't sought beside a guest, while one of the host's own defects stands for any small group that was found with that atom less or more. Too few measurements could be compared to pass or fail our migration barriers in conducting compounds. The mean error of r²SCAN was 1.56 eV for 3 loosely measured activation energies of guests in films of TiN (205% of their size, with all of ours too high). Such measurements disagree widely, and a film may have open gaps between its grains. The perfect crystal's energy, from which a segregation energy counts, is corrected to a cell of 432 sites, by r²SCAN's change there, in every method. "], "members": [{"member": "Σ3 (112)[1-10] symmetric tilt boundary", "note": "At the boundary its lowest form is Al on Ru and what that has displaced, which in r²SCAN is 0.05 eV under the lowest listed one with no antisite. In the perfect crystal its lowest form is Al on Ru and what that has displaced, which in r²SCAN is 0.44 eV under the lowest listed one with no antisite. For the Al interstitial, at the boundary: its lowest form has an atom on another element's site, and might come apart. For the Al interstitial, in the perfect crystal: its lowest form has an atom on another element's site, and might come apart. For the Al interstitial, in the perfect crystal: its route in any direction passes a form with an atom on another element's site, and such routes weren't sought systematically.", "r²SCAN": -0.89, "PBEsol": -1.21, "RPBE": -1.01}, {"member": "Σ5 (210)[001] symmetric tilt boundary", "note": "In the perfect crystal its lowest form is Al on Ru and what that has displaced, which in r²SCAN is 0.44 eV under the lowest listed one with no antisite. For the Al interstitial, in the perfect crystal: its lowest form has an atom on another element's site, and might come apart. For the Al interstitial, in the perfect crystal: its route in any direction passes a form with an atom on another element's site, and such routes weren't sought systematically.", "r²SCAN": -3.17, "PBEsol": -3.69, "RPBE": -3.33}, {"member": "Σ5 (310)[001] symmetric tilt boundary", "note": "In the perfect crystal its lowest form is Al on Ru and what that has displaced, which in r²SCAN is 0.44 eV under the lowest listed one with no antisite. For the Al interstitial, at the boundary: in its lowest form the two sides have sheared by 0.4 Å, which one defect couldn't do to a wide boundary, so its energy depends on the cell's coverage. For the Al interstitial, in the perfect crystal: its lowest form has an atom on another element's site, and might come apart. For the Al interstitial, in the perfect crystal: its route in any direction passes a form with an atom on another element's site, and such routes weren't sought systematically.", "r²SCAN": -3.71, "PBEsol": -4.42, "RPBE": -3.94}, {"member": "Σ7 (321)[-111] symmetric tilt boundary", "note": "In the perfect crystal its lowest form is Al on Ru and what that has displaced, which in r²SCAN is 0.44 eV under the lowest listed one with no antisite. For the Al interstitial, in the perfect crystal: its lowest form has an atom on another element's site, and might come apart. For the Al interstitial, in the perfect crystal: its route in any direction passes a form with an atom on another element's site, and such routes weren't sought systematically.", "r²SCAN": -3.8, "PBEsol": -4.13, "RPBE": -3.72}, {"member": "Σ3 (111)[1-10] symmetric tilt boundary", "note": "At the boundary its lowest form is Al on Ru, Al on Ru and what that has displaced, which in r²SCAN is 0.46 eV under the lowest listed one with no antisite. In the perfect crystal its lowest form is Al on Ru and what that has displaced, which in r²SCAN is 0.44 eV under the lowest listed one with no antisite. For the Al interstitial, at the boundary: its lowest form has an atom on another element's site, and might come apart. For the Al interstitial, in the perfect crystal: its lowest form has an atom on another element's site, and might come apart. For the Al interstitial, in the perfect crystal: its route in any direction passes a form with an atom on another element's site, and such routes weren't sought systematically.", "r²SCAN": -3.81, "PBEsol": -4.22, "RPBE": -3.73}, {"member": "Σ9 (221)[1-10] symmetric tilt boundary", "note": "In the perfect crystal its lowest form is Al on Ru and what that has displaced, which in r²SCAN is 0.44 eV under the lowest listed one with no antisite. For the Al interstitial, at the boundary: its route along [1-10] passes a form with an atom on another element's site, and such routes weren't sought systematically. For the Al interstitial, at the boundary: its highest hop along [1-10] moves 5 atoms at once, by 9.5 Å in all, in a cell only 8.9 Å wide, so its barrier may depend on that width. For the Al interstitial, in the perfect crystal: its lowest form has an atom on another element's site, and might come apart. For the Al interstitial, in the perfect crystal: its route in any direction passes a form with an atom on another element's site, and such routes weren't sought systematically.", "r²SCAN": -4.9, "PBEsol": -5.16, "RPBE": -4.68}], "agreement": {"margin": 0.05, "all methods": {"on_each_member's_sign": {"agree": 6, "disagree": 0}, "on_each_pair's_order": {"agree": 12, "disagree": 2, "too_close_to_tell": 1}}, "PBEsol against r²SCAN": {"on_each_member's_sign": {"agree": 6, "disagree": 0}, "on_each_pair's_order": {"agree": 12, "disagree": 2, "too_close_to_tell": 1}, "mean_difference": -0.425, "mean_absolute_difference_as_percent_of_the_mean_size": 12.6, "mean_absolute_difference_in_changes_between_members_as_percent_of_their_mean_size": 13.3}, "RPBE against r²SCAN": {"on_each_member's_sign": {"agree": 6, "disagree": 0}, "on_each_pair's_order": {"agree": 12, "disagree": 2, "too_close_to_tell": 1}, "mean_difference": -0.0217, "mean_absolute_difference_as_percent_of_the_mean_size": 4.4, "mean_absolute_difference_in_changes_between_members_as_percent_of_their_mean_size": 14.4}}}, {"quantity": "migration barrier in the easiest direction less the perfect crystal's, in eV", "methods_and_checks": ["r²SCAN forms and saddles in the DFT code, from a learned potential's search, with the other methods as single points on those structures, scaled to their own lattices. They're at 0 K, with one defect in a small periodic cell. Each migration barrier counts from the lowest state in its own cell, so a boundary that binds the mover can have a higher one than the crystal and still carry more. A migration barrier leaves out the cost of forming the defect. Antisites weren't sought beside a guest, while one of the host's own defects stands for any small group that was found with that atom less or more. Too few measurements could be compared to pass or fail our migration barriers in conducting compounds. The mean error of r²SCAN was 1.56 eV for 3 loosely measured activation energies of guests in films of TiN (205% of their size, with all of ours too high). Such measurements disagree widely, and a film may have open gaps between its grains."], "members": [{"member": "Σ3 (112)[1-10] symmetric tilt boundary", "note": "At the boundary its lowest form is Al on Ru and what that has displaced, which in r²SCAN is 0.05 eV under the lowest listed one with no antisite. In the perfect crystal its lowest form is Al on Ru and what that has displaced, which in r²SCAN is 0.44 eV under the lowest listed one with no antisite. For the Al interstitial, at the boundary: its lowest form has an atom on another element's site, and might come apart. For the Al interstitial, in the perfect crystal: its lowest form has an atom on another element's site, and might come apart. For the Al interstitial, in the perfect crystal: its route in any direction passes a form with an atom on another element's site, and such routes weren't sought systematically.", "r²SCAN": -0.08, "PBEsol": 0.1, "RPBE": 0.03}, {"member": "Σ5 (210)[001] symmetric tilt boundary", "note": "In the perfect crystal its lowest form is Al on Ru and what that has displaced, which in r²SCAN is 0.44 eV under the lowest listed one with no antisite. For the Al interstitial, in the perfect crystal: its lowest form has an atom on another element's site, and might come apart. For the Al interstitial, in the perfect crystal: its route in any direction passes a form with an atom on another element's site, and such routes weren't sought systematically.", "r²SCAN": 0.63, "PBEsol": 1.0, "RPBE": 0.83}, {"member": "Σ5 (310)[001] symmetric tilt boundary", "note": "In the perfect crystal its lowest form is Al on Ru and what that has displaced, which in r²SCAN is 0.44 eV under the lowest listed one with no antisite. For the Al interstitial, at the boundary: in its lowest form the two sides have sheared by 0.4 Å, which one defect couldn't do to a wide boundary, so its energy depends on the cell's coverage. For the Al interstitial, in the perfect crystal: its lowest form has an atom on another element's site, and might come apart. For the Al interstitial, in the perfect crystal: its route in any direction passes a form with an atom on another element's site, and such routes weren't sought systematically.", "r²SCAN": 1.17, "PBEsol": 1.69, "RPBE": 1.38}, {"member": "Σ7 (321)[-111] symmetric tilt boundary", "note": "In the perfect crystal its lowest form is Al on Ru and what that has displaced, which in r²SCAN is 0.44 eV under the lowest listed one with no antisite. For the Al interstitial, in the perfect crystal: its lowest form has an atom on another element's site, and might come apart. For the Al interstitial, in the perfect crystal: its route in any direction passes a form with an atom on another element's site, and such routes weren't sought systematically.", "r²SCAN": 0.51, "PBEsol": 0.68, "RPBE": 0.57}, {"member": "Σ3 (111)[1-10] symmetric tilt boundary", "note": "At the boundary its lowest form is Al on Ru, Al on Ru and what that has displaced, which in r²SCAN is 0.46 eV under the lowest listed one with no antisite. In the perfect crystal its lowest form is Al on Ru and what that has displaced, which in r²SCAN is 0.44 eV under the lowest listed one with no antisite. For the Al interstitial, at the boundary: its lowest form has an atom on another element's site, and might come apart. For the Al interstitial, in the perfect crystal: its lowest form has an atom on another element's site, and might come apart. For the Al interstitial, in the perfect crystal: its route in any direction passes a form with an atom on another element's site, and such routes weren't sought systematically.", "r²SCAN": 1.37, "PBEsol": 1.46, "RPBE": 1.28}, {"member": "Σ9 (221)[1-10] symmetric tilt boundary", "note": "In the perfect crystal its lowest form is Al on Ru and what that has displaced, which in r²SCAN is 0.44 eV under the lowest listed one with no antisite. For the Al interstitial, at the boundary: its route along [1-10] passes a form with an atom on another element's site, and such routes weren't sought systematically. For the Al interstitial, at the boundary: its highest hop along [1-10] moves 5 atoms at once, by 9.5 Å in all, in a cell only 8.9 Å wide, so its barrier may depend on that width. For the Al interstitial, in the perfect crystal: its lowest form has an atom on another element's site, and might come apart. For the Al interstitial, in the perfect crystal: its route in any direction passes a form with an atom on another element's site, and such routes weren't sought systematically.", "r²SCAN": 2.17, "PBEsol": 2.3, "RPBE": 2.06}], "agreement": {"margin": 0.05, "all methods": {"on_each_member's_sign": {"agree": 5, "disagree": 1}, "on_each_pair's_order": {"agree": 14, "disagree": 1}}, "PBEsol against r²SCAN": {"on_each_member's_sign": {"agree": 5, "disagree": 1}, "on_each_pair's_order": {"agree": 14, "disagree": 1}, "mean_difference": 0.243, "mean_absolute_difference_as_percent_of_the_mean_size": 24.6, "mean_absolute_difference_in_changes_between_members_as_percent_of_their_mean_size": 20.0}, "RPBE against r²SCAN": {"on_each_member's_sign": {"agree": 5, "disagree": 0, "too_close_to_tell": 1}, "on_each_pair's_order": {"agree": 14, "disagree": 1}, "mean_difference": 0.0633, "mean_absolute_difference_as_percent_of_the_mean_size": 13.2, "mean_absolute_difference_in_changes_between_members_as_percent_of_their_mean_size": 17.5}}}, {"quantity": "activation energy of that mover's dilute flux in the easiest direction less the perfect crystal's, in eV (with the segregation energy counted)", "methods_and_checks": ["r²SCAN forms and saddles in the DFT code, from a learned potential's search, with the other methods as single points on those structures, scaled to their own lattices. They're at 0 K, with one defect in a small periodic cell. Each migration barrier counts from the lowest state in its own cell, so a boundary that binds the mover can have a higher one than the crystal and still carry more. A migration barrier leaves out the cost of forming the defect. Antisites weren't sought beside a guest, while one of the host's own defects stands for any small group that was found with that atom less or more. Too few measurements could be compared to pass or fail our migration barriers in conducting compounds. The mean error of r²SCAN was 1.56 eV for 3 loosely measured activation energies of guests in films of TiN (205% of their size, with all of ours too high). Such measurements disagree widely, and a film may have open gaps between its grains. The perfect crystal's energy, from which a segregation energy counts, is corrected to a cell of 432 sites, by r²SCAN's change there, in every method. "], "members": [{"member": "Σ3 (112)[1-10] symmetric tilt boundary", "note": "At the boundary its lowest form is Al on Ru and what that has displaced, which in r²SCAN is 0.05 eV under the lowest listed one with no antisite. In the perfect crystal its lowest form is Al on Ru and what that has displaced, which in r²SCAN is 0.44 eV under the lowest listed one with no antisite. For the Al interstitial, at the boundary: its lowest form has an atom on another element's site, and might come apart. For the Al interstitial, in the perfect crystal: its lowest form has an atom on another element's site, and might come apart. For the Al interstitial, in the perfect crystal: its route in any direction passes a form with an atom on another element's site, and such routes weren't sought systematically.", "r²SCAN": -0.96, "PBEsol": -1.11, "RPBE": -0.98}, {"member": "Σ5 (210)[001] symmetric tilt boundary", "note": "In the perfect crystal its lowest form is Al on Ru and what that has displaced, which in r²SCAN is 0.44 eV under the lowest listed one with no antisite. For the Al interstitial, in the perfect crystal: its lowest form has an atom on another element's site, and might come apart. For the Al interstitial, in the perfect crystal: its route in any direction passes a form with an atom on another element's site, and such routes weren't sought systematically.", "r²SCAN": -2.54, "PBEsol": -2.69, "RPBE": -2.5}, {"member": "Σ5 (310)[001] symmetric tilt boundary", "note": "In the perfect crystal its lowest form is Al on Ru and what that has displaced, which in r²SCAN is 0.44 eV under the lowest listed one with no antisite. For the Al interstitial, at the boundary: in its lowest form the two sides have sheared by 0.4 Å, which one defect couldn't do to a wide boundary, so its energy depends on the cell's coverage. For the Al interstitial, in the perfect crystal: its lowest form has an atom on another element's site, and might come apart. For the Al interstitial, in the perfect crystal: its route in any direction passes a form with an atom on another element's site, and such routes weren't sought systematically.", "r²SCAN": -2.54, "PBEsol": -2.73, "RPBE": -2.56}, {"member": "Σ7 (321)[-111] symmetric tilt boundary", "note": "In the perfect crystal its lowest form is Al on Ru and what that has displaced, which in r²SCAN is 0.44 eV under the lowest listed one with no antisite. For the Al interstitial, in the perfect crystal: its lowest form has an atom on another element's site, and might come apart. For the Al interstitial, in the perfect crystal: its route in any direction passes a form with an atom on another element's site, and such routes weren't sought systematically.", "r²SCAN": -3.29, "PBEsol": -3.45, "RPBE": -3.15}, {"member": "Σ3 (111)[1-10] symmetric tilt boundary", "note": "At the boundary its lowest form is Al on Ru, Al on Ru and what that has displaced, which in r²SCAN is 0.46 eV under the lowest listed one with no antisite. In the perfect crystal its lowest form is Al on Ru and what that has displaced, which in r²SCAN is 0.44 eV under the lowest listed one with no antisite. For the Al interstitial, at the boundary: its lowest form has an atom on another element's site, and might come apart. For the Al interstitial, in the perfect crystal: its lowest form has an atom on another element's site, and might come apart. For the Al interstitial, in the perfect crystal: its route in any direction passes a form with an atom on another element's site, and such routes weren't sought systematically.", "r²SCAN": -2.44, "PBEsol": -2.75, "RPBE": -2.45}, {"member": "Σ9 (221)[1-10] symmetric tilt boundary", "note": "In the perfect crystal its lowest form is Al on Ru and what that has displaced, which in r²SCAN is 0.44 eV under the lowest listed one with no antisite. For the Al interstitial, at the boundary: its route along [1-10] passes a form with an atom on another element's site, and such routes weren't sought systematically. For the Al interstitial, at the boundary: its highest hop along [1-10] moves 5 atoms at once, by 9.5 Å in all, in a cell only 8.9 Å wide, so its barrier may depend on that width. For the Al interstitial, in the perfect crystal: its lowest form has an atom on another element's site, and might come apart. For the Al interstitial, in the perfect crystal: its route in any direction passes a form with an atom on another element's site, and such routes weren't sought systematically.", "r²SCAN": -2.72, "PBEsol": -2.87, "RPBE": -2.62}], "agreement": {"margin": 0.05, "all methods": {"on_each_member's_sign": {"agree": 6, "disagree": 0}, "on_each_pair's_order": {"agree": 12, "disagree": 1, "too_close_to_tell": 2}}, "PBEsol against r²SCAN": {"on_each_member's_sign": {"agree": 6, "disagree": 0}, "on_each_pair's_order": {"agree": 12, "disagree": 1, "too_close_to_tell": 2}, "mean_difference": -0.185, "mean_absolute_difference_as_percent_of_the_mean_size": 7.7, "mean_absolute_difference_in_changes_between_members_as_percent_of_their_mean_size": 7.4}, "RPBE against r²SCAN": {"on_each_member's_sign": {"agree": 6, "disagree": 0}, "on_each_pair's_order": {"agree": 13, "disagree": 0, "too_close_to_tell": 2}, "mean_difference": 0.0383, "mean_absolute_difference_as_percent_of_the_mean_size": 2.3, "mean_absolute_difference_in_changes_between_members_as_percent_of_their_mean_size": 9.7}}}]}